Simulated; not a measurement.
{"formula": "BaNiSn", "space_group": "Pnma", "property": "Bader charges", "method": {"name": "r²SCAN, with Bader's analysis of the density", "program": "our DFT code", "known_error": "In our tests on over 100 crystals, our DFT code's and VASP's mean charges of an element differed by 0.01 e in the median, and by about 0.3 e at most, in perchlorates, where our DFT code's match a calculation with all the electrons."}, "notes": ["A Bader charge is not an oxidation state: in a salt it's usually smaller, and in an alloy it also counts how the atoms share the space.", "Our own script averages the atoms' charges, and gives any maximum of the density on a bond between two like atoms of a non-metal or metalloid to those atoms.", "Electrons between the atoms, as in an electride, count as an atom's unless the density has a maximum there.", "The values leave out spin–orbit coupling."], "values": {"mean_charges_e": {"Ba": 1.23, "Ni": -0.55, "Sn": -0.68}, "mean_basin_volumes_Å3": {"Ba": 29.7, "Ni": 19.6, "Sn": 35.8}}, "structure": {"cell": {"a": 6.053, "b": 4.431, "c": 12.689}, "sites": [["Ba", "4c", 0.1234, 0.25, 0.1406], ["Ni", "4c", 0.0864, 0.25, 0.4599], ["Sn", "4c", 0.3696, 0.25, 0.8697]], "relaxed_in": "r²SCAN", "starting_structure": "a guess, made by putting other elements into another crystal's structure, and relaxing or resizing it with learned potentials"}, "ground_state": {"method": "r²SCAN", "program": "our DFT code", "energy_above_hull_meV_per_atom": 79, "magnetic_order": "none"}, "run_times": {"this_property": ["Our DFT code, r²SCAN single point with Bader charges (12 atoms, 270 k-points): 32 s on 16 vCPUs (Intel Xeon)."]}}